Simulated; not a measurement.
{"formula": "Mg2(SeO3)F2", "space_group": "Pnma", "property": "lattice thermal conductivity", "of": {"temperature_K": 600}, "method": {"name": "the phonons' Boltzmann equation with three-phonon, four-phonon and isotope scattering, and wave-like tunnelling between branches, on forces from r²SCAN", "program": "The DFT code, phono3py 4.13 and FourPhonon 1.3, with our own scripts for the force constants", "known_error": "In our test of r²SCAN near 300 K on 44 crystals that are bonded in three dimensions, it lay typically 13% above single crystals' measured values and 50% above polycrystals', and one in ten was off by a factor of 2."}, "notes": ["The crystal is taken as perfectly ordered, and any mixing of its elements on one kind of site, as in a solid solution, would usually lower the conductivity, and greatly if their masses differ widely.", "The conductivity is a mean over directions, for the perfect lattice as it is at 0 K, whether or not that survives to this temperature.", "The force constants were fitted to the forces in 46 randomly displaced supercells, with Born charges found by perturbation theory with r²SCAN.", "The strongest bonds set the cubic forces' share, which says little of a loosely held atom.", "The carriers' medians are weighted by the heat that each mode carries, and that of the free path needn't be the product of the other two. These medians follow whichever modes still carry the heat, so more scattering can raise them.", "Branches are counted from the lowest at each wavevector.", "The phonons' mesh has 175 wavevectors, and a listed mode's share of the heat is that of all its equivalent wavevectors together. The modes nearest Γ also stand for the longer waves that the mesh misses, so their shares, and those of the lowest frequencies, depend on the mesh.", "Tunnelling between branches is in the conductivity, and is left out of the shares of the heat and of the medians. Tunnelling isn't calculated again for any figure in grains, with one isotope or without four-phonon scattering.", "The grains' walls are taken to scatter every phonon.", "Wavevectors q are in the reciprocal axes of the conventional cell.", "The remaining notes are on the crystal's structure and ground state.", "The gap in r²SCAN is typically 20 to 30% too narrow, by our tests."], "values": {"conductivity_W_per_m_K": 3.5, "conductivity_by_axis_W_per_m_K": {"a": 3.0, "b": 4.4, "c": 3.0}, "isotopically_pure_conductivity_W_per_m_K": 3.5, "conductivity_in_100_nm_grains_W_per_m_K": 2.9, "lattice_thermal_diffusivity_mm2_per_s": 1.1, "isochoric_heat_capacity_MJ_per_m3_K": 3.27, "heat_carriers": {"median_free_path_nm": 13, "median_speed_km_per_s": 3.2, "median_lifetime_ps": 3.5, "percent_of_heat_capacity_that_carries_half_the_heat": 0.8}, "frequency_below_which_heat_is_carried_cm-1": {"50%": 72, "90%": 254}, "percent_of_heat_by_frequency_cm-1": {"0 to 50": 30, "50 to 100": 37, "100 to 150": 13, "150 to 200": 5, "200 to 250": 5, "250 to 300": 3, "300 to 350": 2, "350 to 400": 1, "over 400": 4}, "percent_of_heat_by_branch": {"1": 21, "2": 24, "3": 18, "4": 4, "5": 5, "6": 1, "7 to 96": 26}, "modes_that_carry_the_most_heat": [{"branch": 2, "at": "q = (0, 1/5, 0)", "equivalent_wavevectors": 2, "frequency_cm-1": 25, "speed_km_per_s": 3.8, "lifetime_ps": 48, "percent_of_heat": 4.2}, {"branch": 2, "at": "q = (1/5, 0, 0)", "equivalent_wavevectors": 2, "frequency_cm-1": 36, "speed_km_per_s": 3.7, "lifetime_ps": 25, "percent_of_heat": 3.5}, {"branch": 3, "at": "q = (0, 0, 1/7)", "equivalent_wavevectors": 2, "frequency_cm-1": 49, "speed_km_per_s": 5.0, "lifetime_ps": 11, "percent_of_heat": 2.7}, {"branch": 3, "at": "q = (1/5, 1/5, 0)", "equivalent_wavevectors": 4, "frequency_cm-1": 70, "speed_km_per_s": 5.6, "lifetime_ps": 5.4, "percent_of_heat": 2.6}, {"branch": 3, "at": "q = (0, 1/5, 1/7)", "equivalent_wavevectors": 4, "frequency_cm-1": 67, "speed_km_per_s": 5.8, "lifetime_ps": 5.0, "percent_of_heat": 2.5}, {"branch": 3, "at": "q = (0, 1/5, 0)", "equivalent_wavevectors": 2, "frequency_cm-1": 46, "speed_km_per_s": 6.8, "lifetime_ps": 8.6, "percent_of_heat": 2.5}, {"branch": 1, "at": "q = (1/5, 1/5, 1/7)", "equivalent_wavevectors": 8, "frequency_cm-1": 50, "speed_km_per_s": 3.2, "lifetime_ps": 8.2, "percent_of_heat": 2.4}, {"branch": 1, "at": "q = (0, 1/5, 1/7)", "equivalent_wavevectors": 4, "frequency_cm-1": 41, "speed_km_per_s": 3.5, "lifetime_ps": 10, "percent_of_heat": 1.9}], "heat_capacity_weighted_anharmonic_linewidth_percent_of_frequency": 3.5, "cubic_forces_at_classical_thermal_displacements_percent_of_harmonic": 21, "four_phonon_percent_of_heat_carrying_phonons_scattering": 8, "tunnelling_percent_of_conductivity": 23}, "structure": {"cell": {"a": 7.157, "b": 10.107, "c": 5.193}, "sites": [["Mg", "8d", 0.0939, 0.0628, 0.247], ["Se", "4c", 0.3193, 0.25, 0.8478], ["O", "4c", 0.1631, 0.25, 0.1027], ["O", "8d", 0.0407, 0.621, 0.4273], ["F", "8d", 0.159, 0.5417, 0.9252]], "relaxed_in": "r²SCAN", "starting_structure": "a guess, made by putting other elements into another crystal's structure, and relaxing or resizing it with learned potentials"}, "ground_state": {"method": "r²SCAN", "program": "dft", "energy_above_hull_meV_per_atom": 0, "magnetic_order": "none"}, "notes_on_the_results": {"notes": ["The conductivity would be 7% higher without four-phonon scattering, and unchanged in the relaxation-time approximation.", "Our own correction for the longest sound waves, which phono3py's mesh samples poorly, gives 12% of the conductivity.", "A separate calculation of its harmonic spectrum, by frozen waves, found no imaginary mode at its own wavevectors."]}, "run_times": {"this_property": ["Drawing of randomly displaced supercells: 3 s on 4 vCPUs (AMD EPYC).", "r²SCAN single point, 50 runs: from 9 s (96 atoms, 3 k-points) to 97 s (160 atoms, 6 k-points) on 16 vCPUs, summing to 25 min.", "r²SCAN DFPT permittivity and Born charges with their ground state (32 atoms, 36 k-points): 2.2 min on 16 vCPUs (AMD EPYC).", "phono3py and FourPhonon, phonon Boltzmann transport with three-phonon scattering and randomly sampled four-phonon processes, after a fit of force constants to given forces (32 atoms, 175 three-phonon q-points): 13 min on 16 vCPUs (AMD EPYC).", "Together these used 11 vCPU-hours."]}}